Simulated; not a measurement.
{"formula": "SrLuSi4N7", "space_group": "P6_3mc", "property": "band gap", "method": {"name": "HSE06, without phonons or spin–orbit coupling, but for the values that name the coupling", "program": "dft", "known_error": "In our tests on crystals other than halides to which it gave 4 to 6 eV, HSE06 missed 14 measured band gaps by 0.4 eV on average, nearly always too narrow, and 28 edges of absorption by as much, either way."}, "values": {"band_gap_eV": 4.32, "gap_type": "indirect", "valence_top_at": "M", "conduction_bottom_at": "Γ", "least_direct_gap_eV": 4.48, "least_direct_gap_at": "Γ", "band_gap_with_spin_orbit_eV": 4.31}, "structure": {"cell": {"a": 5.975, "c": 9.732}, "sites": [["Sr", "2b", "1/3", "2/3", 0], ["Lu", "2b", "1/3", "2/3", 0.3711], ["Si", "2a", 0, 0, 0.4468], ["Si", "6c", 0.1737, 0.8263, 0.6808], ["N", "2a", 0, 0, 0.2556], ["N", "6c", 0.1544, 0.8456, 0.5064], ["N", "6c", 0.4896, 0.5104, 0.7346]], "relaxed_in": "r²SCAN", "starting_structure": "a guess, made by putting other elements into another crystal's structure, and relaxing or resizing it with learned potentials"}, "ground_state": {"method": "r²SCAN", "program": "dft", "energy_above_hull_meV_per_atom": 0, "band_gap_eV": 3.58, "magnetic_order": "none"}, "notes_on_the_results": {"notes": ["The gap with spin–orbit coupling is HSE06's, less the 0.01 eV that the coupling takes from the gap in r²SCAN on this structure."]}, "run_times": {"this_property": ["HSE06 single point with band energies (26 atoms, 32 k-points, bands at 2 k-points): 52 s on 16 vCPUs (AMD EPYC).", "r²SCAN+SOC single point with band energies (26 atoms, 48 k-points, with a search for the band edges over many further k-points): 39 s on 16 vCPUs (AMD EPYC).", "Together these used 24 vCPU-minutes.", "Of these, the runs added for a study of the band edges with spin–orbit coupling (methods run: r²SCAN+SOC) used 10 vCPU-minutes.", "A calculation may also rest on runs that weren't added for it."]}}